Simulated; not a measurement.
{"series": "Core-level shifts of the host's atoms around a guest on a site of Si next to an interstitial F in SiGe, ordered as zinc blende (the real alloy is random)", "what_changes": "the guest and the charge, and with them at times the shape or the kind of site", "about": "These values are gathered from the members' own records, and the series may have further members that aren't given here. A pair of members is compared in the methods that have both. The methods disagree on it if two put it in opposite orders, each by more than any stated margin, and it's otherwise too close to tell if one is within that margin. Signs are counted likewise. A percentage is null where the mean size is within the margin. Agreement between methods doesn't show that they're right.", "quantities": [{"quantity": "the Ge 2p shift of the defect's own Ge, or else of the one whose bonds it changes most, or if our count of bonds finds none, of the one within 5.5 Å that has the largest initial-state shift, against its own site in the perfect crystal (or, if it's on none, the mean of the sites), in eV", "methods_and_checks": ["Each is a ΔSCF shift in VASP, with a whole core hole, on r²SCAN's structure in a cell of 216 sites, and is positive for a higher binding energy. A small v is a vacancy. This method missed its lab check: r²SCAN's shifts of hosts' atoms were a mean 56% off those measured for the same bonds at surfaces, at interfaces and in films, mostly too large at charged defects and too small at neutral ones, and its shifts of guests were 89% off. That of Si–H in silicon had the wrong sign, and no metal's line was checked. With one k-point, atoms that should be alike beside a deep defect in silicon can differ in their places and shifts, and the most shifted of them is the one given. This host's narrow gap probably gives it the same error."], "members": [{"member": "P_Si–F_i(0)", "note": "The Ge is on or near a site of its own, 2.4 Å from the nearest part of the defect, and has 3 Si at 2.41 to 2.43 Å, 1 P at 2.44 Å and 1 F at 2.94 Å.", "r²SCAN": 0.39, "HSE06": 0.42, "PBEsol": 0.35}, {"member": "Sb_Si–F_i(0)", "note": "The Ge is on or near a site of its own, 2.6 Å from the nearest part of the defect, and has 3 Si at 2.39 to 2.41 Å, 1 Sb at 2.63 Å and 1 F at 3.06 Å.", "r²SCAN": 0.2, "HSE06": 0.21, "PBEsol": 0.18}], "agreement": {"margin": 0.1, "all methods": {"on_each_member's_sign": {"agree": 2, "disagree": 0}, "on_each_pair's_order": {"agree": 1, "disagree": 0}}, "HSE06 against r²SCAN": {"on_each_member's_sign": {"agree": 2, "disagree": 0}, "on_each_pair's_order": {"agree": 1, "disagree": 0}, "mean_difference": 0.02, "mean_absolute_difference_as_percent_of_the_mean_size": 6.8, "mean_absolute_difference_in_changes_between_members_as_percent_of_their_mean_size": 10.5}, "PBEsol against r²SCAN": {"on_each_member's_sign": {"agree": 2, "disagree": 0}, "on_each_pair's_order": {"agree": 1, "disagree": 0}, "mean_difference": -0.03, "mean_absolute_difference_as_percent_of_the_mean_size": 10.2, "mean_absolute_difference_in_changes_between_members_as_percent_of_their_mean_size": 10.5}}}]}